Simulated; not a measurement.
{"property": "how strain changes a point defect's energies", "host": "3C-SiC", "formula": "SiC", "defect": "B on a site of Si paired with O on a site of C", "symbol": "B_Si–O_C", "method": "Plane-wave PAW DFT, in a supercell of 256 sites with one k-point away from Γ, Gaussian smearing of 0.01 eV and no symmetry, at 0 K and without vibrations, dispersion or spin–orbit coupling. Each charge starts from its own lowest site, structure and spin, which a search of many sites, rebonded shapes and random moves had found in r²SCAN and HSE06, without strain and with an older build. HSE06 relaxed the atoms to 0.005 eV/Å without strain, and to 0.01 at each strain of the series. DD-r²SCAN and r²SCAN each moved the atoms again, without strain. Each method has its own lattice and elastic constants, and its cutoff's middle is 510 eV in HSE06, 570 eV in DD-r²SCAN and 570 eV in r²SCAN. DD-r²SCAN is a dielectric-dependent global hybrid on r²SCAN, whose 15.3% of exact exchange is the inverse of r²SCAN's optical permittivity. G₀W₀ gives only the slope of the host's gap, on r²SCAN's orbitals and lattice and among 6×6×6 k-points. Each relaxed cell was searched for lower electronic states. A strained one starts from the unstrained structure and magnetic order, so another form may come lower under strain. Dipoles come from the stress less the perfect supercell's, averaged over the defect's own symmetry. Charged formation energies have Kumagai and Oba's correction, with r²SCAN's static permittivity and its slope in the strain. Their dipoles take the band edge's own slope, in place of the program's estimated offset.", "known_error": "Against measurements, and as a share of their mean size, HSE06 missed the volumes of 12 dopants in Si, Ge, GaAs and diamond by 20% on average, the pressure shifts of 16 levels in Si, Ge, GaAs and InP by 19%, and the traceless dipoles of 6 defects in Si and diamond by 26%, with every clear sign right. Most of those levels' shifts are largely the band's own. No other host was checked, and so no oxide or nitride.", "definitions": "Strain and stress are positive in tension. The conventional cell's a lies along x and its b in the plane of x and y, and tensors are listed as xx, yy, zz, yz, xz and xy. The elastic dipole is minus the formation energy's slope in the strain, with the atoms' chemical potentials fixed. The relaxation volume is that energy's slope in the pressure, where 1 Å³ is 6.24 meV/GPa. It's the crystal's change of volume at a fixed number of sites. An atom's listed neighbours are only its nearest, and may leave out bonds that are over about a tenth longer. A charged defect's values depend on where its electrons go, and have the Fermi level tied to the valence band's top unless they name the conduction band. Where a strain splits either edge, dipoles and slopes take its mean, while the series takes the highest valence state and the lowest conduction one. Under biaxial strain the crystal is a film on the named plane with a free face, and under uniaxial stress a bar along the named direction with free sides, both by linear elasticity. Slopes are for the printed orientation under each equivalent plane or direction. The series takes at each sign the one that lowers the energy most, as if the defect could turn.", "notes": [], "host_crystal": {"space_group": "F-43m", "a_b_c_Å": {"HSE06": [4.349, 4.349, 4.349], "DD-r²SCAN": [4.344, 4.344, 4.344], "r²SCAN": [4.357, 4.357, 4.357]}, "volume_per_atom_Å3": {"HSE06": 10.28, "DD-r²SCAN": 10.25, "r²SCAN": 10.34}, "bulk_modulus_GPa": {"HSE06": 232, "DD-r²SCAN": 235, "r²SCAN": 226}, "elastic_constants_in_HSE06_GPa": {"C11": 416, "C12": 140, "C44": 259}, "band_gap_eV": {"HSE06": 2.22, "DD-r²SCAN": 2.6, "r²SCAN": 1.72}, "gap_under_pressure_meV_per_GPa": {"HSE06": -2.6, "DD-r²SCAN": -1.9, "r²SCAN": -2.8, "G₀W₀": -0.7}, "dipole_to_add_per_unit_charge_for_the_conduction_band_in_HSE06_eV": [-0.6, -0.6, -0.6, 0.0, 0.0, 0.0]}, "states": [{"charge": 1, "net_spin_μB": 0, "structure_in_HSE06": {"point_group_within_0.04_Å": "3m", "in_words": "One O has 3 Si at 1.84 Å, and lies 0.30 Å from a site of C, which in the perfect crystal has 4 neighbours at a mean 1.88 Å. One B has 3 C at 1.63 Å, and lies 0.48 Å from a site of Si, which in the perfect crystal has 4 neighbours at a mean 1.88 Å.", "nearest_atoms_Å": ["B 0.77 0.77 -0.77", "O -0.77 -0.77 0.77", "C -0.47 1.52 -1.52", "C 1.52 -0.47 -1.52", "C 1.52 1.52 0.47", "Si 0.48 -1.73 1.73", "Si -1.73 -1.73 -0.48", "Si -1.73 0.48 1.73"]}, "Bader_charges_and_volumes_in_HSE06": "O -1.70 e and 13.0 Å³; B +1.89 e and 3.1 Å³; the perfect host's C -2.86 e and 16.3 Å³; the perfect host's Si +2.86 e and 4.3 Å³", "elastic_dipole_eV": {"HSE06": [-9.6, -9.6, -9.6, -6.5, -6.5, 6.5], "DD-r²SCAN": [-9.8, -9.8, -9.8, -6.6, -6.6, 6.6], "r²SCAN": [-9.2, -9.2, -9.2, -6.4, -6.4, 6.4]}, "relaxation_volume_Å3": {"HSE06": -6.6, "DD-r²SCAN": -6.7, "r²SCAN": -6.5}, "relaxation_volume_with_the_Fermi_level_at_the_conduction_band_Å3": {"HSE06": -7.0, "DD-r²SCAN": -7.0, "r²SCAN": -7.0}, "slopes_of_the_formation_energy": {"meV_per_%_of_biaxial_strain": {"(0 0 1), (0 1 0), (1 0 0)": {"HSE06": 127, "DD-r²SCAN": 131, "r²SCAN": 125}}, "meV_per_%_of_strain_under_uniaxial_stress": {"[1 1 0], [1 0 -1], [0 1 -1]": {"HSE06": 6, "DD-r²SCAN": 8, "r²SCAN": 6}, "[1 -1 0], [0 1 1], [1 0 1]": {"HSE06": 129, "DD-r²SCAN": 132, "r²SCAN": 126}}}}], "agreement_of_the_methods": "Each of the defect's volumes and slopes has 3 methods. Of the 4 that aren't close to zero, they agree on every sign, and their range is a median 3% of the largest size.", "series_in_HSE06": {"hydrostatic_pressure": {"volume_change_%": [-1.5, 0.0, 1.5], "pressure_GPa": [3.59, 0.0, -3.37], "band_gap_eV": [2.214, 2.224, 2.232], "charge_+1": {"change_in_formation_energy_meV": [-147, 0, 139], "the_same_at_the_conduction_band_meV": [-157, 0, 148], "mean_distance_from_O_to_its_3_nearest_Si_Å": [1.835, 1.844, 1.851], "mean_distance_from_B_to_its_3_nearest_C_Å": [1.622, 1.63, 1.637]}}, "biaxial_strain_on_(0 0 1)_unless_another_is_named": {"strain_%": [-2.0, -1.0, 0.0, 1.0, 2.0], "stress_GPa": [-9.89, -4.78, 0.0, 4.47, 8.65], "volume_change_per_unit_strain": 1.33, "band_gap_eV": [2.02, 2.123, 2.224, 2.052, 1.89], "rise_of_the_valence_top_beyond_its_mean_slope_meV": [89, 42, 0, 77, 153], "what_spin–orbit_coupling_would_add_to_that_rise_meV": [0, 0, 0, -4, -4], "charge_+1": {"change_in_formation_energy_meV": [-197, -93, 0, 196, 375], "the_same_at_the_conduction_band_meV": [-401, -194, 0, 24, 41], "mean_distance_from_O_to_its_3_nearest_Si_Å": [1.829, 1.836, 1.844, 1.851, 1.859], "mean_distance_from_B_to_its_3_nearest_C_Å": [1.616, 1.623, 1.63, 1.637, 1.644]}}, "uniaxial_stress_along_[1 1 0]_unless_another_is_named": {"strain_%": [-1.0, 0.0, 1.0], "stress_GPa": [-5.02, 0.0, 4.76], "volume_change_per_unit_strain": 0.7, "band_gap_eV": [2.122, 2.224, 2.128], "rise_of_the_valence_top_beyond_its_mean_slope_meV": [70, 0, 40], "what_spin–orbit_coupling_would_add_to_that_rise_meV": [-5, 0, -4], "charge_+1": {"direction": ["[1 -1 0]", null, "[1 1 0]"], "change_in_formation_energy_meV": [-62, 0, 41], "the_same_at_the_conduction_band_meV": [-163, 0, -55], "mean_distance_from_O_to_its_3_nearest_Si_Å": [1.837, 1.844, 1.845], "mean_distance_from_B_to_its_3_nearest_C_Å": [1.624, 1.63, 1.632]}}}, "run_times": ["HSE06 relaxation and search for lower states of the perfect supercell, in the DFT code (256 atoms): 37 s on one H200.", "HSE06 relaxation and search for lower states, in the DFT code (256 atoms): 42 s on one H200.", "HSE06 relaxations and searches for lower states under strain of the perfect supercell, in the DFT code, 3 runs (256 atoms): 50 to 97 s each on one H200.", "HSE06 relaxations and searches for lower states under strain of the perfect supercell, in the DFT code (256 atoms): 57 s on one H100.", "HSE06 relaxations and searches for lower states under strain, in the DFT code (256 atoms): 193 s on one H200.", "DD-r²SCAN relaxation and search for lower states of the perfect supercell, in the DFT code (256 atoms): 44 s on one H200.", "DD-r²SCAN relaxation and search for lower states, in the DFT code (256 atoms): 37 s on one H200.", "r²SCAN relaxation and search for lower states of the perfect supercell, in the DFT code (256 atoms): 160 s on 8 vCPUs (AMD EPYC).", "r²SCAN relaxation and search for lower states, in the DFT code (256 atoms): 289 s on 8 vCPUs (Intel Xeon)."]}